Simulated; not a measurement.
{"formula": "Y3HfBi5", "space_group": "P6_3/mcm", "property": "orbital make-up of the electronic states", "method": {"name": "r²SCAN+rVV10, with Löwdin's projections of the states", "program": "our DFT code", "known_error": "In our tests on 61 crystals, our DFT code and VASP agreed within 0.05 eV on a centre and 1 point on a share nine times in ten, but another choice of orbitals often changes a share by 10 to 60% of itself, and typically moves a centre by 0.1 eV, or by 0.3 for an early metal's d and 0.7 for a metal's p."}, "notes": ["Our DFT code projects the states on free atoms' orbitals, made orthogonal by Löwdin's method, and our own script averages over energy, so counts and shares are approximate.", "A shell's centre is the mean energy of the middle 80% of its filled states, over all its element's atoms, and its marks are the means around their 10% and 90% points. Its count includes its share of the bonds, so a formally empty shell has one too.", "Energies are from the Fermi level, and states are counted down to −17 eV. A shell may have gaps between its marks, so its centre is a mean and needn't be a level. Weight in a distant band can pull a mark far out, and the centre too.", "Densities of states are of both spins, and are converged to about 5%, except beside narrow peaks and in dips. Those at the Fermi level are averaged over about 0.1 eV, so beside a steep edge they take in its tail.", "The rest of the states lies in shells that aren't named, such as most elements' outer s, or in no orbital, as between the atoms. Most metals' empty p shells aren't projected on, so their neighbours' counts and shares take in part of that weight.", "The d shell of Y is wide enough to take in part of the neighbours' states, so its weight in the filled states and at the Fermi level can be too high.", "These states are calculated without spin–orbit coupling, which would split Bi 6p and Hf 5d."], "values": {"filled_shells": {"Y 4d": {"electrons_per_atom": 2.0, "centre_eV": null, "lower_mark_eV": null, "upper_mark_eV": -0.7}, "Hf 5d": {"electrons_per_atom": 3.1, "centre_eV": -2.33, "lower_mark_eV": null, "upper_mark_eV": -0.7}, "Bi 6s": {"electrons_per_atom": 1.7, "centre_eV": -11.15, "lower_mark_eV": -12.2, "upper_mark_eV": -7.7}, "Bi 6p": {"electrons_per_atom": 3.6, "centre_eV": -2.81, "lower_mark_eV": -4.8, "upper_mark_eV": -0.9}}, "states_at_the_fermi_level_per_eV_per_atom": 0.38, "mean_states_per_eV_per_atom_in_ranges_from_the_fermi_level": {"−1.5 to 0 eV": 0.56, "−0.3 to 0 eV": 0.26, "0 to 0.3 eV": 0.41, "0 to 1.5 eV": 0.58}, "shares_at_the_fermi_level_percent": {"Bi 6p": 52, "Y 4d": 29, "Hf 5d": 14, "Bi 6s": 2, "the rest": 4}, "states_at_the_fermi_level_per_eV_per_atom_of_its_element": {"Y 4d": 0.33, "Hf 5d": 0.46, "Bi 6s": 0.01, "Bi 6p": 0.35}}, "structure": {"cell": {"a": 9.498, "c": 6.364}, "sites": [["Y", "6g", 0.38, 0, 0.25], ["Hf", "2b", 0, 0, 0], ["Bi", "4d", "1/3", "2/3", 0], ["Bi", "6g", 0.7323, 0, 0.25]], "relaxed_in": "r²SCAN+rVV10", "starting_structure": "a guess, made by putting other elements into another crystal's structure, and relaxing or resizing it with learned potentials"}, "ground_state": {"method": "r²SCAN+rVV10", "program": "our DFT code", "energy_above_hull_meV_per_atom": 59, "magnetic_order": "none"}, "notes_on_the_results": {"notes": ["Part of Y 4d lies far down, among the s bands, which pull its lower mark down to −8.7 eV, and can pull its centre too, which comes out at −2.61 eV, so neither is given as a value.", "Part of Hf 5d lies far down, among the s bands, which pull its lower mark down to −7.0 eV, so that isn't given as a value.", "Within 1.5 eV of the Fermi level the density of states, per eV and atom and averaged over about 0.1 eV, is highest (0.94) at +1.25 eV. Within 1.5 eV of the Fermi level it is lowest (0.10) at +0.45 eV."]}, "run_times": {"this_property": ["Our DFT code, r²SCAN+rVV10 single point with density of states (18 atoms, 150 k-points, 704-point k-mesh for the density of states): 65 s on 16 vCPUs (Intel Xeon)."]}}